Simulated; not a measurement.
{"property": "local vibrational modes of a defect", "host": "silicon", "formula": "Si", "defect": "Pt on a site of Si paired with an interstitial H", "symbol": "Pt_Si–H_i", "charge": "0", "space_group_of_the_host": "Fd-3m", "series": ["Local modes of an interstitial H paired with another defect, in silicon", "Local modes of Pt_Si–H_i in silicon, by charge", "Local modes of Pt_Si–H_i(0) across hosts"], "method": "Every value is calculated by DFT, and not measured, in the plane-wave PAW program VASP 6.6.1, and is in the meta-GGA r²SCAN unless it's under another method's name. The cell has 216 sites, on the lattice of r²SCAN in our DFT code, with one mean-value k-point, a cutoff of 500 eV and the PAW files H_GW, Pt_sv_GW and Si. Each run began with a rough one in PBEsol. The form and spin that it starts from were the lowest at this charge in HSE06, in a search of many sites, shapes and spins in our DFT code, on an earlier build, in which this charge is stable for some Fermi levels. That leaves out states whose carrier spreads into the host's bands. Such a search misses a lower form in about 4% of cases. r²SCAN relaxed that start, and moved the light atom (H#1) by ±0.02 Å along three axes. The other force constants began as the perfect supercell's in r²SCAN, with guessed springs for new bonds. Those that a local mode needs were then calculated, by further moves along it, until at least 95% of it lay along calculated moves. That analysis is by our own code. To compare methods, r²SCAN, the screened hybrid HSE06 and the GGAs PBEsol and RPBE were each set to relax the defect in a cell of 64 sites with one k-point, and to move it there along the highest of those modes, up to three (only the highest of a degenerate set), allowing for a small change in their shape. All keep that one lattice. Each method's own would change its values. A stretch's anharmonic levels solve Schrödinger's equation on r²SCAN's curve along that mode alone. That leaves out its coupling to bends, rotation and the neighbours' own motion, which matters most for H between two atoms or in a strong hydrogen bond. There is no dispersion term, spin–orbit coupling, temperature or zero-point expansion of the lattice.", "lab_check": "For modes of H, r²SCAN passed a check against 43 measured lines, mostly stretches, in Si, Ge, III–V and II–VI compounds and oxides. Taking the anharmonic fundamental where one is given, it was 3.3% off on average and 12% at worst, and its changes between defects in one host were 15% off, with the right sign in all 61 that were over 3%. Ten of those stretches have only a harmonic value, which was 5% too high on average. With the same anharmonic shifts, HSE06 was about 4% off (mostly too high), PBEsol 6% (mostly too low) and RPBE 3%. Over both H and heavier atoms, 45 isotope shifts were 4.6% off. Most of the measured lines were read in abstracts, reviews and tables, and no mode in a gap of the host's bands was among them.", "known_error": "In four defects in silicon, a 2×2×2 k-mesh changed the local modes in this cell by at most 1.3%. But it changed the two of H beside Pt by 6% and 25%, and H beside Ag didn't converge on it, so a defect with a deep level and a soft bond can be much further off. Harder PAW files at 950 eV changed 115 defects' modes by 0.5% on average and 7% at most. Moving every atom changed three defects' by at most 0.2%. A mode near a band's edge can count as local in one cell and not in another, and one can be missed if it's weakly localised, above all in a gap, or if it lies mostly on a displaced neighbour. Under 1,000 cm⁻¹ HSE06's values, which come from its forces, are now and then rough. ", "definitions": "A local mode here lies outside the perfect crystal's phonon bands (over 1% above their top, or in a gap and 2.5% clear of them), and has at least 30% of its kinetic energy on the light atoms and their neighbours. The defect's other atoms may have modes of their own, which are given apart, and only where they were calculated and lie over 2% above the bands. The point group is that of the atoms within about 3 Å of the defect, to 0.05 Å. Modes that it makes degenerate are given as one, at their mean, since the cell's shape and its k-points can split them, and can lower the point group too. Wavenumbers are harmonic unless they're called anharmonic, and are for each element's commonest isotope. Whether a mode shows in infrared absorption or Raman scattering isn't calculated. A light atom's force constants and own wavenumbers are with every other atom held, along its three principal axes, and aren't lines of a spectrum. Its quartiles are those of the wavenumbers among which its kinetic energy along that axis is shared once all atoms move. Inside the host's bands these are rough, since they rest mostly on the perfect crystal's force constants, and are no sharp lines. A small v is a vacancy.", "structure_in_r²SCAN": {"shape": "One H lies between the sites, with 1 Pt at 1.61 Å and 5 Si at 2.36 to 2.63 Å. One Pt lies on a 4-fold site of Si, with 1 H at 1.61 Å and 4 Si at 2.37 to 2.38 Å. Those two atoms are 1.61 Å apart.", "point_group": "Cs", "atoms_Å": {"H#1": "0.000 0.000 0.000", "Pt#2": "0.878 1.028 -0.883", "Si#3": "2.204 2.488 -2.212"}, "largest_force_left_eV/Å": 0.003}, "electrons_in_r²SCAN": {"net_spin_μB": 1, "moments_in_the_atoms'_spheres_μB": {"Pt#2": 0.08}, "least_gap_within_one_spin_at_the_k_point_eV": 0.34, "energies_of_other_net_spins_above_it_unrelaxed_with_64_sites_and_one_k_point_eV": {"3 μB": 1.06}}, "top_of_the_host's_phonon_bands_in_r²SCAN": "519 cm⁻¹, from the force constants of a perfect cell of 216 sites.", "local_modes": [{"r²SCAN_wavenumber_cm⁻¹": 1990, "degeneracy": 1, "lies": "283% above the host's phonon bands", "motion": "It mainly stretches Pt#2–H#1.", "shares_of_its_kinetic_energy": {"H#1": 1.0}, "moves_for_a_longest_of_1": {"H#1": "-0.55 -0.63 0.55"}, "changes_of_bonds_with_those_moves": {"H#1–Pt#2": 1.0}, "direction_of_H#1's_move": "4° from a ⟨111⟩ direction", "isotopes_in_r²SCAN": [{"change": "D in place of H at H#1", "wavenumber_cm⁻¹": 1411, "shift_cm⁻¹": -579.2, "ratio_of_H's_to_D's": 1.411}], "anharmonic_in_r²SCAN": {"fundamental_cm⁻¹": 1890, "change_from_the_harmonic_%": -5.0, "first_overtone_cm⁻¹": 3679, "fundamental_with_D_cm⁻¹": 1360, "ratio_of_H's_to_D's": 1.389, "change_in_Pt#2–H#1_in_Å_and_energy_in_eV": ["-0.331 1.461", "-0.165 0.269", "0.000 0.000", "0.165 0.151", "0.331 0.464", "0.496 0.806", "0.662 1.116"]}, "by_method_with_64_sites_and_one_k_point_cm⁻¹": {"r²SCAN": 1986, "HSE06": 1990, "PBEsol": 1868, "RPBE": 1871}, "methods'_range_as_%_of_their_mean": 6.3}, {"r²SCAN_wavenumber_cm⁻¹": 574, "degeneracy": 1, "lies": "11% above the host's phonon bands", "motion": "H#1 moves across its bond to Pt#2: a bend, or wag.", "shares_of_its_kinetic_energy": {"H#1": 0.86, "Si#3": 0.06}, "moves_for_a_longest_of_1": {"H#1": "0.54 -0.77 -0.33", "Si#3": "0.02 -0.04 -0.02"}, "direction_of_H#1's_move": "18° from a ⟨111⟩ direction", "isotopes_in_r²SCAN": [{"change": "D in place of H at H#1", "no_value": "It then mixes with other modes, or no longer counts as local."}, {"change": "³⁰Si in place of ²⁸Si at Si#3", "wavenumber_cm⁻¹": 573, "shift_cm⁻¹": -1.1}], "by_method_with_64_sites_and_one_k_point_cm⁻¹": {"r²SCAN": 577, "HSE06": 581, "PBEsol": 547, "RPBE": 553}, "methods'_range_as_%_of_their_mean": 6.0}, {"r²SCAN_wavenumber_cm⁻¹": 571, "degeneracy": 1, "lies": "10% above the host's phonon bands", "motion": "H#1 moves across its bond to Pt#2: a bend, or wag.", "shares_of_its_kinetic_energy": {"H#1": 0.9, "Si#3": 0.04}, "moves_for_a_longest_of_1": {"H#1": "-0.64 -0.11 -0.76"}, "direction_of_H#1's_move": "8° from a ⟨110⟩ direction", "isotopes_in_r²SCAN": [{"change": "D in place of H at H#1", "no_value": "It then mixes with other modes, or no longer counts as local."}, {"change": "³⁰Si in place of ²⁸Si at Si#3", "wavenumber_cm⁻¹": 571, "shift_cm⁻¹": -0.6}], "by_method_with_64_sites_and_one_k_point_cm⁻¹": {"r²SCAN": 550, "HSE06": 565, "PBEsol": 528, "RPBE": 532}, "methods'_range_as_%_of_their_mean": 6.9}], "light_atoms_in_r²SCAN": [{"atom": "H#1", "neighbours_Å": {"Pt#2": 1.615}, "principal_axes": [{"axis": "-0.55 -0.63 0.55", "force_constant_eV/Å²": 14.6, "own_wavenumber_cm⁻¹": 1986, "quartiles_cm⁻¹": [1990, 1990, 1990]}, {"axis": "-0.76 0.10 -0.64", "force_constant_eV/Å²": 1.15, "own_wavenumber_cm⁻¹": 557, "quartiles_cm⁻¹": [570, 570, 570]}, {"axis": "-0.35 0.77 0.53", "force_constant_eV/Å²": 1.13, "own_wavenumber_cm⁻¹": 552, "quartiles_cm⁻¹": [570, 570, 570]}], "harmonic_zero_point_energy_saved_by_D_meV": 56}], "bonds_by_method_with_64_sites_and_one_k_point_Å": {"H#1–Pt#2": {"r²SCAN": 1.615, "HSE06": 1.614, "PBEsol": 1.637, "RPBE": 1.635}}, "host_crystal": {"primitive_cell_Å": ["0.0000 2.7221 -2.7221", "-2.7221 -2.7221 0.0000", "0.0000 2.7221 2.7221"], "supercell_matrices": {"216 sites": [[-3, -6, -3], [-3, 0, 3], [-3, 0, -3]], "64 sites": [[-2, -4, -2], [-2, 0, 2], [-2, 0, -2]]}}, "run_times": ["r²SCAN relaxation, force constants and local modes, in VASP, in the main cell (217 atoms): 6,274 s on 32 vCPUs (AMD EPYC).", "r²SCAN relaxation and displacements, in VASP, in the small cell (65 atoms): 433 s on 16 vCPUs (AMD EPYC).", "HSE06 relaxation and displacements, in VASP, in the small cell (65 atoms): 1,102 s on 32 vCPUs (AMD EPYC).", "PBEsol relaxation and displacements, in VASP, in the small cell (65 atoms): 293 s on 16 vCPUs (AMD EPYC).", "RPBE relaxation and displacements, in VASP, in the small cell (65 atoms): 205 s on 16 vCPUs (AMD EPYC).", "r²SCAN single point at another spin, in VASP, in the small cell (65 atoms): 110 s on 16 vCPUs (AMD EPYC)."]}